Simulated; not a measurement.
{"property": "cleavage with guests", "host": "Cu", "host_structure": "fcc", "plane": "(1 1 1)", "guest": "Al on Cu sites", "coverage": "18.09 per nm², which is 1 in 1 of the plane's own cells", "series": ["The cleavage of fcc Cu on (1 1 1), with guests on Cu sites, 1 in 1 cell", "The cleavage of fcc Cu on (1 1 1), with Al on Cu sites"], "definition": "The guests lie in an ordered sheet at the cut. The work of separation is the energy to part the crystal at a cut, per unit area, and so is the sum of the two new faces' energies. The rigid one moves the two sides apart with no atom relaxed, and the traction is its slope with the opening. The relaxed work's change for each guest is the guest's energy on the new face less that in the crystal, which is the segregation energy in Rice and Wang's theory of embrittlement. A negative one weakens the crystal. The number of guests is fixed, as in a fast fracture, and every cell is neutral. The relaxed work takes them from their lowest form in the crystal to their lowest on a face, and the rigid one parts the crystal as it has relaxed around them. The rigid values are those of one cut. The cut one layer further along, or one that leaves the guests on the other half, can be weaker. Other defects of the same atoms in the crystal, such as an interstitial guest beside a vacancy, weren't searched, and may be lower. The z axis is the plane's normal, so a slab's upper face is (1 1 1).", "method": "r²SCAN in VASP 6.6.1 (a patched build), on 7 sites that are 14.4 Å thick, in a cell of 2.53 × 2.53 Å at 60°, with about 12.5 Å of vacuum once they're apart. The learned potential PET-MAD ranked the plane's cuts, of which r²SCAN's lowest was taken, and searched the clean faces for a reconstruction in this cell. It then relaxed the guest from the faces' outermost Cu sites, and from each sort of Cu site in the crystal, in 22 relaxations. r²SCAN relaxed the lowest forms, and every value and structure here is DFT's. In the crystal the plane's lattice and the cell's lean were held, and its height relaxed on the coarser mesh, so the traction at no opening isn't quite zero. The guest was given no moment of its own in its relaxations. Proposed forms in which a layer peels off, or a whole dense plane of a clean face slides onto other sites, were left out, since in a metastable crystal they begin another phase. The slab's middle, with 1 of its atoms, was held as in the crystal. The rest was relaxed on 144 k-points, and the energy is on 432 k-points, with Methfessel–Paxton smearing of 0.3 eV and, where its faces differ, a dipole correction. A relaxation had that only if the slab has a gap and its two vacuum levels differ by over 1 eV. The closed cell has the same points in the plane, and its cut was opened by lengthening its third vector, with fewer points along that as it opens, which can move the curve's tail by up to 3% of the work. All values are from plane waves to 600 eV and the PAW datasets Cu_GW and Al. Stresses were corrected for the basis's Pulay stress. The clean cells were run without spin. PBEsol, RPBE and r²SCAN+rVV10 repeated the key energies, and the traction at r²SCAN's peak, as single points on its structures, strained to their own lattices, but for r²SCAN+rVV10, which is on r²SCAN's. The other functionals had the starting moments of r²SCAN's magnetic states, and tried no others. Bader's charges are from critic2. Neighbours are listed out to 3.08 Å, or to 1.22 times the nearest one's distance if that is more, and gaps are those on the k-mesh. There is no spin–orbit coupling, zero-point motion or temperature.", "known_errors": "On the cases calculated so far, the main method missed its check against published measurements, most of them taken from abstracts or at second hand: against solutes' measured enthalpies of segregation to elements' surfaces, the sign was right in 63 of 69. The size was off by 85% (0.33 eV) at the median of 30, and typically 1.7 times the measured one, and the order was right in 87% of the pairs whose measurements differ by over 30%. In a few tests, a finer k-mesh, a thicker slab or single points in a second code, our DFT code, moved a guest's change in the relaxed work by about 0.01 eV, or under 1% of its cell's work. A harder search of 9 random cases moved none by over 0.01 eV. Those forms are included, but a face, or a guest on a site, may have a lower one too. The changes in the rigid work and the traction depend far more on the guest's form, and on how it lies to the cut: with N in AlN, two equally low forms give the first as 0.0 and −1.0 eV. ", "change_in_the_relaxed_work_eV_per_guest": {"r2SCAN": -0.22, "PBEsol": -0.22, "RPBE": -0.11, "r2SCAN+rVV10": -0.25}, "agreement_on_that_change": "The methods agree on the sign. They span 0.14 eV, or 70% of their mean size.", "change_in_the_relaxed_work_percent": {"r2SCAN": -20.1, "PBEsol": -19.1, "RPBE": -13.8, "r2SCAN+rVV10": -19.3}, "change_in_the_rigid_work_eV_per_guest": {"r2SCAN": -0.22, "PBEsol": -0.21, "RPBE": -0.11, "r2SCAN+rVV10": -0.25}, "change_in_the_peak_traction_percent": {"r2SCAN": -6.2, "PBEsol": -13.6, "RPBE": -5.5, "r2SCAN+rVV10": -8.5}, "agreement_on_the_traction's_change": "The methods agree on the sign. They span 8.1 percentage points, or 96% of their mean size.", "relaxed_work_of_separation_J_per_m2": {"with_guests": {"r2SCAN": 2.51, "PBEsol": 2.66, "RPBE": 1.917, "r2SCAN+rVV10": 3.01}, "clean": {"r2SCAN": 3.14, "PBEsol": 3.29, "RPBE": 2.23, "r2SCAN+rVV10": 3.73}}, "peak_traction_GPa": {"with_guests": {"r2SCAN": 20.8, "PBEsol": 20.5, "RPBE": 16.4, "r2SCAN+rVV10": 22.0}, "clean": {"r2SCAN": 22.2, "PBEsol": 23.7, "RPBE": 17.3, "r2SCAN+rVV10": 24.0}}, "cut": {"bonds_broken_in_the_cell": "3 Cu–Cu of 2.53 Å", "outermost_atoms": "1 Cu on both faces", "gap_between_its_atomic_planes_ang": 2.06}, "perfect_crystal_r2SCAN": {"space_group": "Fm-3m (225)", "conventional_cell_to_which_the_indices_refer": {"a_ang": 3.573}, "atoms": [{"element": "Cu", "neighbours_ang": "12 Cu at 2.527", "bader_charge_e": 0.0}]}, "guest_in_the_crystal_r2SCAN": {"distance_from_the_cut's_middle_ang": 1.06, "neighbours_ang": "6 Al at 2.527, 6 Cu at 2.577", "bader_charge_e": 0.66, "expansion_along_the_normal_ang": 0.14, "starts_on_the_coarser_mesh": [{"start": "one of the search's", "ended": "as the one given"}], "structure": {"cell_ang": [[2.527, 0.0, 0.0], [1.263, 2.188, 0.0], [-1.263, 0.729, 14.585]], "atoms_ang": ["Cu 1.263 0.729 1.083", "Cu 2.527 1.459 3.158", "Cu 3.790 2.188 5.220", "Cu 5.053 2.918 7.281", "Cu 6.317 3.647 9.344", "Cu 7.580 4.376 11.419", "Al 8.844 5.106 13.543"]}}, "guest_on_a_face_r2SCAN": {"face": "upper", "height_over_the_host's_outermost_atom_ang": 2.15, "neighbours_ang": "6 Al at 2.527, 3 Cu at 2.598", "bader_charge_e": 0.32, "work_function_eV": {"upper_face": 4.0, "lower_face": 4.85}, "starts_on_the_coarser_mesh": [{"start": "one of the search's", "ended": "as the one given"}], "structure": {"cell_ang": [[2.527, 0.0, 0.0], [1.263, 2.188, 0.0], [0.0, 0.0, 24.9]], "atoms_ang": ["Cu 1.262 0.729 6.289", "Cu 2.525 1.458 8.333", "Cu 3.789 2.188 10.381", "Cu 5.052 2.917 12.439", "Cu 6.315 3.646 14.495", "Cu 7.579 4.376 16.581", "Al 8.842 5.105 18.731"]}}, "clean_slab_r2SCAN": {"work_function_eV": 4.84, "largest_move_from_the_crystal's_sites_ang": 0.03}, "rigid_opening_with_guests_r2SCAN": {"columns": ["opening_ang", "energy_J_per_m2", "traction_GPa"], "rows": ["0 | 0.0 | -0.07", "0.25 | 0.266 | 17.9", "0.45 | 0.664 | 20.8", "0.65 | 1.066 | 18.9", "0.9 | 1.478 | 14.1", "1.4 | 1.976 | 6.74", "2.2 | 2.306 | 2.51", "apart | 2.524 | –"]}, "rigid_opening_clean_r2SCAN": {"columns": ["opening_ang", "energy_J_per_m2", "traction_GPa"], "rows": ["0 | 0.0 | -0.08", "0.25 | 0.274 | 18.6", "0.45 | 0.696 | 22.2", "0.65 | 1.135 | 21.2", "0.9 | 1.623 | 17.7", "1.4 | 2.32 | 10.6", "2.2 | 2.868 | 4.16", "apart | 3.149 | –"]}, "run_times": ["r²SCAN relaxation of the crystal, in VASP (1 atoms): 227 s on 16 vCPUs (AMD EPYC).", "a search of cuts and their faces on the learned potential PET-MAD (7 atoms): 66 s on 16 vCPUs (Intel Xeon).", "r²SCAN relaxation of a slab, in VASP, 3 runs (7 atoms): 52 to 104 s each on 16 vCPUs (AMD EPYC, Intel Xeon).", "r²SCAN relaxation of a slab, from a shake, in VASP, 2 runs (7 atoms): 236 to 262 s each on 16 vCPUs (AMD EPYC).", "a search of faces in a wider cell on the learned potential PET-MAD (7 atoms): 79 s on 16 vCPUs (AMD EPYC).", "a search of a guest's sites on the learned potential PET-MAD (7 atoms): 59 s on 16 vCPUs (AMD EPYC).", "r²SCAN single point of the closed cell, in VASP, 3 runs (7 atoms): 65 to 180 s each on 16 vCPUs (AMD EPYC, Intel Xeon).", "r²SCAN single point of a slab, in VASP, 4 runs (7 atoms): 76 to 217 s each on 16 vCPUs (AMD EPYC, Intel Xeon).", "r²SCAN single point of a partly opened cut, in VASP, 12 runs (7 atoms): 85 to 125 s each on 16 vCPUs (AMD EPYC, Intel Xeon).", "PBEsol relaxation of the crystal, in VASP (1 atoms): 38 s on 16 vCPUs (AMD EPYC).", "PBEsol single point of the closed cell, in VASP, 2 runs (7 atoms): 56 to 81 s each on 16 vCPUs (AMD EPYC, Intel Xeon).", "PBEsol single point of a slab, in VASP, 4 runs (7 atoms): 40 to 62 s each on 16 vCPUs (AMD EPYC, Intel Xeon).", "PBEsol single point of a partly opened cut, in VASP, 2 runs (7 atoms): 40 to 58 s each on 16 vCPUs (AMD EPYC).", "RPBE relaxation of the crystal, in VASP (1 atoms): 43 s on 16 vCPUs (AMD EPYC).", "RPBE single point of the closed cell, in VASP, 2 runs (7 atoms): 56 to 90 s each on 16 vCPUs (AMD EPYC, Intel Xeon).", "RPBE single point of a slab, in VASP, 4 runs (7 atoms): 57 to 80 s each on 16 vCPUs (AMD EPYC).", "RPBE single point of a partly opened cut, in VASP, 2 runs (7 atoms): 46 to 75 s each on 16 vCPUs (AMD EPYC, Intel Xeon).", "r²SCAN+rVV10 single point of the closed cell, in VASP, 2 runs (7 atoms): 186 to 199 s each on 16 vCPUs (AMD EPYC).", "r²SCAN+rVV10 single point of a slab, in VASP, 4 runs (7 atoms): 123 to 187 s each on 16 vCPUs (AMD EPYC, Intel Xeon).", "r²SCAN+rVV10 single point of a partly opened cut, in VASP, 2 runs (7 atoms): 119 to 176 s each on 16 vCPUs (AMD EPYC).", "r²SCAN relaxation of the crystal with its guest, in VASP (7 atoms): 197 s on 16 vCPUs (AMD EPYC)."]}